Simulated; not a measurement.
{"series": "Reactions with BH3 in the gas: exchange of ligands, by its B–H, at a precursor's iPr-amd", "what_changes": "the precursor, which may be a fragment of one or the product of its earlier exchanges, and may never have been made", "about": "These values are gathered from the members' own records, and the series may have further members that aren't given here. A pair of members is compared in the methods that have both. The methods disagree on it if two put it in opposite orders, each by more than any stated margin, and it's otherwise too close to tell if one is within that margin. Signs are counted likewise. A percentage is null where the mean size is within the margin. Agreement between methods doesn't show that they're right.", "quantities": [{"quantity": "the reaction's enthalpy at 298 K, in kJ/mol", "methods_and_checks": ["Single points in def2-TZVPD in PySCF, on ωB97X-D3(BJ) structures (or in a few cases ωB97X-V's) that the learned potential OrbMol-v2 proposed, with harmonic thermal terms. Each is one reaction of free molecules in the gas, which was listed by rule, and the pair may react faster in another way. Against measurements on small molecules, ωB97M-V missed three of our five marks. Its reaction enthalpies are off by 7 kJ/mol on average (8%) in 27 cases with no transition metal, which passed, and by 20 (24%) in 14 with one, which missed. Its 16 rates of abstraction are off threefold on average, which passed. Its 12 other rates are off twentyfold, and their changes between like cases by 106%, which missed. The worst are its only two of transition metals: Ti(NMe2)4 with NH3 is ten million times too slow, for no known reason, and Fe(CO)4 with H2, which changes spin, 20,000 times too fast. Its 20 activation energies are off by 7 kJ/mol (42%), which missed. In that order CCSD(T), which lacks that Ti case, is off by 6%, 16%, elevenfold, eightfold and 21%. Four more cases have no calculated rate. Nearly all the rates are of silanes and germanes, and none is of Mo, W, Ru, Rh or Ir, nor of an exchange between centres, a silylation, an addition to an oxo or a transfer of O."], "members": [{"member": "Co(iPr-amd)2 + BH3 → CoH(iPr-amd) + BH2N(C(CH3)(NCH(CH3)2))(CH(CH3)2) (iPr-amd is N,N'-diisopropylacetamidinate, C8H17N2) (Co(iPr-amd)2 as a quartet) (CoH(iPr-amd) as a quartet)", "note": "Its own record has doubts.", "ωB97M-V": 7.3, "PW6B95-D3(BJ)": -3.4, "PBE0-D3(BJ)": -7.9, "r²SCAN-D4": 4.3}, {"member": "Cu(iPr-amd) + BH3 → CuH + BH2N(C(CH3)(NCH(CH3)2))(CH(CH3)2) (iPr-amd is N,N'-diisopropylacetamidinate, C8H17N2)", "note": "Its own record has doubts.", "ωB97M-V": -96.1, "PW6B95-D3(BJ)": -103.5, "PBE0-D3(BJ)": -110.0, "r²SCAN-D4": -101.2}], "agreement": {"margin": 4.0, "all methods": {"on_each_member's_sign": {"agree": 1, "disagree": 1}, "on_each_pair's_order": {"agree": 1, "disagree": 0}}, "PW6B95-D3(BJ) against ωB97M-V": {"on_each_member's_sign": {"agree": 1, "disagree": 0, "too_close_to_tell": 1}, "on_each_pair's_order": {"agree": 1, "disagree": 0}, "mean_difference": -9.05, "mean_absolute_difference_as_percent_of_the_mean_size": 17.5, "mean_absolute_difference_in_changes_between_members_as_percent_of_their_mean_size": 3.2}, "PBE0-D3(BJ) against ωB97M-V": {"on_each_member's_sign": {"agree": 1, "disagree": 1}, "on_each_pair's_order": {"agree": 1, "disagree": 0}, "mean_difference": -14.6, "mean_absolute_difference_as_percent_of_the_mean_size": 28.1, "mean_absolute_difference_in_changes_between_members_as_percent_of_their_mean_size": 1.3}, "r²SCAN-D4 against ωB97M-V": {"on_each_member's_sign": {"agree": 2, "disagree": 0}, "on_each_pair's_order": {"agree": 1, "disagree": 0}, "mean_difference": -4.05, "mean_absolute_difference_as_percent_of_the_mean_size": 7.8, "mean_absolute_difference_in_changes_between_members_as_percent_of_their_mean_size": 2.0}}}]}